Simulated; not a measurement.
{"formula": "Ca3Ni4Al7", "space_group": "C2/m", "property": "orbital make-up of the electronic states", "method": {"name": "r²SCAN, with Löwdin's projections of the states", "program": "our DFT code", "known_error": "In our tests on 61 crystals, our DFT code and VASP agreed within 0.05 eV on a centre and 1 point on a share nine times in ten, but another choice of orbitals often changes a share by 10 to 60% of itself, and typically moves a centre by 0.1 eV, or by 0.3 for an early metal's d and 0.7 for a metal's p."}, "notes": ["Our DFT code projects the states on free atoms' orbitals, made orthogonal by Löwdin's method, and our own script averages over energy, so counts and shares are approximate.", "A shell's centre is the mean energy of the middle 80% of its filled states, over all its element's atoms, and its marks are the means around their 10% and 90% points. Its count includes its share of the bonds, so a formally empty shell has one too.", "Energies are from the Fermi level, and states are counted down to −12 eV, or −17 for Al 3p. A shell may have gaps between its marks, so its centre is a mean and needn't be a level. Weight in a distant band can pull a mark far out, and the centre too.", "Densities of states are of both spins, and are converged to about 5%, except beside narrow peaks and in dips. Those at the Fermi level are averaged over about 0.1 eV, so beside a steep edge they take in its tail.", "The rest of the states lies in shells that aren't named, such as most elements' outer s, or in no orbital, as between the atoms. Most metals' empty p shells aren't projected on, so their neighbours' counts and shares take in part of that weight.", "The empty d shell of Ca is projected on for the shares, and not for the counts.", "The d shell of Ca is wide enough to take in part of the neighbours' states, so its weight at the Fermi level can be too high."], "values": {"filled_shells": {"Ni 3d": {"electrons_per_atom": 9.0, "centre_eV": -1.89, "lower_mark_eV": -2.9, "upper_mark_eV": -1.0}, "Al 3p": {"electrons_per_atom": 2.5, "centre_eV": -3.0, "lower_mark_eV": -6.6, "upper_mark_eV": -0.5}}, "states_at_the_fermi_level_per_eV_per_atom": 0.41, "mean_states_per_eV_per_atom_in_ranges_from_the_fermi_level": {"−1.5 to 0 eV": 0.68, "−0.3 to 0 eV": 0.46, "0 to 0.3 eV": 0.45, "0 to 1.5 eV": 0.4}, "shares_at_the_fermi_level_percent": {"Al 3p": 42, "Ni 3d": 29, "Ca 3d": 16, "the rest": 13}, "states_at_the_fermi_level_per_eV_per_atom_of_its_element": {"Ca 3d": 0.3, "Ni 3d": 0.43, "Al 3p": 0.35}}, "structure": {"cell": {"a": 15.016, "b": 4.144, "c": 9.344, "beta": 124.57}, "sites": [["Ca", "2a", 0, 0, 0], ["Ca", "4i", 0.3062, 0, 0.3021], ["Ni", "4i", 0.1099, 0, 0.8256], ["Ni", "4i", 0.3339, 0, 0.7083], ["Al", "2c", 0, 0, 0.5], ["Al", "4i", 0.1546, 0, 0.4173], ["Al", "4i", 0.3145, 0, 0.9808], ["Al", "4i", 0.4956, 0, 0.7121]], "relaxed_in": "r²SCAN", "starting_structure": "a guess, made by putting other elements into a known structure and scaling its cell"}, "ground_state": {"method": "r²SCAN", "program": "our DFT code", "energy_above_hull_meV_per_atom": 113, "magnetic_order": "none"}, "notes_on_the_results": {"notes": ["Within 1.5 eV of the Fermi level the density of states, per eV and atom and averaged over about 0.1 eV, is highest (1.56) at the lower end of that range. Within 1.5 eV of the Fermi level it is lowest (0.35) at +1.15 eV."]}, "run_times": {"this_property": ["Our DFT code, r²SCAN single point with density of states, 2 runs (14 atoms, 9×9×9 k-mesh, 17×17×17 k-mesh for the density of states): 1.8 to 2.1 min each on 16 vCPUs (AMD EPYC).", "Of these, the runs added for the analysis of the shells (methods run: r²SCAN) used 34 vCPU-minutes.", "Of these, the runs added for the analysis of the Fermi level (methods run: r²SCAN) used 29 vCPU-minutes.", "A calculation may also rest on runs that weren't added for it."]}}